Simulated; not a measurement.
{"material": "I4/mmm BaO₂(110) on Cm ScAl₃N₄(010) [wurtzite (11-20)]", "family": "junctions of semiconductors and insulators", "design": {"substrate": "ScAl3N4", "film": "BaO2", "fit": 1}, "method": "One abrupt interface between two stoichiometric slabs in vacuum, at 0 K, with the film strained to the substrate. Indices are on the axes of each space group's standard setting. Each crystal was relaxed beforehand in r²SCAN+rVV10 in VASP. The learned potential PET-MAD ranked its faces and endings, and with D3 chose the arrangement, and but for magnetic metals and some other magnets set the film's thinning and inner displacements and each slab's far face, which DFT holds as they are. r²SCAN+rVV10 in our DFT code (PAW, 480 eV, dipole correction) relaxed up to 6 Å on each side of the interface, and the same atoms of each slab alone, for up to three pairs of endings. The values are those of the pair with the highest work of separation less the cost of its two cuts, which is the potential's less what the bare slabs gain in DFT. Band edges are those of the unstrained bulk crystals in HSE06, plus any spin–orbit shift from r²SCAN in VASP, lined up by the atoms' potentials in each slab's middle, and followed to the interface along any field there.", "check_against_measurements": {"summary": "The valence offsets were compared with published measurements on 103 pairs, whatever face was measured, and the conduction offsets on 40, many of them derived from measured gaps. They were 0.91 and 0.93 eV off (root mean square). Half of the valence offsets were within 0.38 eV, but 19 missed by over 1 eV, and the worst by 3.9 eV. Sorted afterwards, those with a face that is said to be made neutral by a partly filled plane, or with a warning of a field, did no better than predicting no change, and those with a gap of over 6 eV were about 1.2 eV off. The work and the dipole are unchecked. About a fifth of the library was added after this comparison: most of its magnets, ordered alloys and semimetals, every crystal of over 24 atoms, and those with Pr, Nd or a noble gas.", "properties": {"valence offset": {"bar": "missed, with a mean error in a change of 0.92 eV, against a bar of 0.35 and 1.76 for predicting no change", "least_change_taken_as_resolved": "0.95 eV"}, "conduction offset": {"bar": "missed, with a mean error in a change of 0.70 eV, against a bar of 0.35 and 1.42 for predicting no change", "least_change_taken_as_resolved": "0.95 eV"}}}, "known_limit": "Our DFT code often warns that a k-mesh, which is shifted off Γ, lacks the crystal's symmetry. For 107 bulk crystals with that warning, the HSE06 gaps were within 0.1 eV of VASP's. Its effect on the slabs is untested.", "warnings": ["ScAl₃N₄ is a small ordered cell, which stands for a crystal whose mixed atoms are usually disordered. Its gap and band edges may differ from a random one's by a few tenths of an eV.", "Nothing tests how far the two crystals would react in time, or whether this interface could be grown. Other faces, endings or oxygen contents can give very different values."], "caution": "Some of these results are doubtful; see the notes after them.", "substrate": {"formula": "ScAl3N4", "space_group": "Cm", "lattice_lengths_A": [11.554, 3.202, 5.592], "face": "(010)", "cells_in_the_ending": 1, "outer_planes_before_relaxing": "ScAl₃N₄, ScAl₃N₄ at 1.6 Å", "on_the_relaxed_bare_face": "each element's outermost atom lies at a depth of 0.0 Å for Sc, 0.1 Å for N and 0.4 Å for Al", "hse06_gap_eV": 5.04, "r2scan_rvv10_gap_without_spin_orbit_coupling_eV": 4.23, "spin_orbit_coupling_included": false, "bare_ionisation_energy_eV": 6.02, "bare_electron_affinity_eV": 0.98}, "film": {"formula": "BaO2", "space_group": "I4/mmm", "lattice_lengths_A": [3.79, 3.79, 6.813], "face": "(110)", "cells_in_the_ending": 1, "outer_planes_before_relaxing": "BaO₂, BaO₂ at 2.7 Å", "on_the_relaxed_bare_face": "each element's outermost atom lies at a depth of 0.0 Å for O and 0.0 Å for Ba", "note": "The lattice lengths are the unstrained crystal's, and the bare levels the strained film's.", "hse06_gap_eV": 3.86, "r2scan_rvv10_gap_without_spin_orbit_coupling_eV": 2.68, "spin_orbit_coupling_included": true, "bare_ionisation_energy_eV": 4.59, "bare_electron_affinity_eV": 0.74}, "fit": "6 cells of BaO₂(110) on 2 of ScAl₃N₄(010), with [1-10] along [001], in 113.1 Å² and 318 atoms; the film is strained by +4.3% and −1.1% in the plane and −0.8% along its normal", "values": {"valence_offset_eV": -0.78, "conduction_offset_eV": -1.96, "work_of_separation_J_per_m2": 1.1, "shortest_distance_across_A": 1.84, "interface_dipole_eV": -2.2, "alignment": "staggered (type II), with the lower conduction edge in BaO₂ and the higher valence edge in ScAl₃N₄"}, "standard_errors": {}, "definitions": {"valence_offset_eV": "The film's valence edge less the substrate's.", "conduction_offset_eV": "The film's conduction edge less the substrate's.", "work_of_separation_J_per_m2": "The energy to part the interface into two relaxed slabs, with the film still strained.", "shortest_distance_across_A": "The shortest distance between an atom of the substrate and one of the film.", "interface_dipole_eV": "How far joining raises the film's levels against the substrate's, from where a common vacuum level puts them."}, "search": ["the learned potential PET-MAD, with D3's dispersion, relaxed 32 placings, and has a work of separation of 1.14 J/m² for this one", "ScAl₃N₄ ends, before relaxing and in one cell of its face, in ScAl₃N₄, ScAl₃N₄ at 1.6 Å", "BaO₂ ends, before relaxing and in one cell of its face, in BaO₂, BaO₂ at 2.7 Å", "ScAl₃N₄'s indices are on its ordered cell's axes, and its (010) is the (11-20) face of its parent wurtzite"], "other_endings": [], "bonding": "shortest distance across 1.84 Å (O–Al, the film's atom first); contacts within 1.17 times their covalent radii and 0.7 Å of both atoms' shortest: O–Al 2.7 per nm² at 1.84–1.93 Å, O–Sc 3.5 per nm² at 2.23–2.37 Å, Ba–N 7.1 per nm² at 2.73–3.12 Å, Ba–Al 2.7 per nm² at 3.13–3.51 Å", "structure": {"cell_A": [[5.592, 0.0, 0.0], [0.001, 20.222, 0.0], [0.0, 0.0, 50.4]], "symbols": "Sc Al Al Al N N N N Sc Al Al Al N N N N Sc Al Al Al N N N N Sc Al Al Al N N N N Sc Al Al Al N N N N Sc Al Al Al N N N N Sc Al Al Al N N N N Sc Al Al Al N N N N Sc Al Al Al N N N N Sc Al Al Al N N N N Sc Al Al Al N N N N Sc Al Al Al N N N N Sc Al Al Al N N N N Sc Al Al Al N N N N Sc Al Al Al N N N N Sc Al Al Al N N N N Sc Al Al Al N N N N Sc Al Al Al N N N N Sc Al Al Al N N N N Sc Al Al Al N N N N Sc Al Al Al N N N N Sc Al Al Al N N N N Sc Al Al Al N N N N Sc Al Al Al N N N N Ba O O Ba O O Ba O O Ba O O Ba O O Ba O O Ba O O Ba O O Ba O O Ba O O Ba O O Ba O O Ba O O Ba O O Ba O O Ba O O Ba O O Ba O O Ba O O Ba O O Ba O O Ba O O Ba O O Ba O O Ba O O Ba O O Ba O O Ba O O Ba O O Ba O O Ba O O Ba O O Ba O O Ba O O Ba O O Ba O O Ba O O Ba O O Ba O O Ba O O Ba O O Ba O O", "substrate_atoms": 192, "positions_from_the_learned_potential_A": [[2.72, 4.99, 7.1], [4.48, 2.71, 7.68], [3.01, 0.13, 7.55], [4.41, 7.66, 7.59], [4.64, 4.47, 7.38], [2.86, 1.93, 7.47], [4.55, 9.41, 7.18], [2.78, 6.93, 7.46], [0.03, 10.06, 8.78], [1.87, 7.6, 8.92], [5.57, 5.1, 8.87], [1.83, 2.55, 8.92], [2.0, 9.51, 8.91], [0.0, 7.06, 8.93], [1.73, 4.41, 8.8], [0.01, 2.03, 8.97], [2.77, 5.04, 10.45], [4.69, 2.62, 10.56], [2.84, 0.04, 10.52], [4.64, 7.6, 10.55], [4.78, 4.52, 10.52], [2.82, 2.01, 10.53], [4.58, 9.48, 10.45], [2.78, 7.12, 10.54], [0.0, 10.11, 12.11], [1.91, 7.68, 12.11], [0.04, 5.11, 12.11], [1.86, 2.54, 12.11], [2.0, 9.58, 12.11], [0.04, 7.07, 12.11], [1.76, 4.41, 12.11], [0.0, 2.08, 12.11], [2.8, 5.05, 13.71], [4.7, 2.63, 13.71], [2.83, 0.05, 13.71], [4.66, 7.6, 13.71], [4.79, 4.53, 13.71], [2.84, 2.01, 13.71], [4.55, 9.47, 13.71], [2.8, 7.13, 13.71], [0.0, 10.11, 15.31], [1.91, 7.68, 15.31], [0.04, 5.11, 15.31], [1.86, 2.54, 15.31], [2.0, 9.58, 15.31], [0.04, 7.07, 15.31], [1.76, 4.41, 15.31], [0.0, 2.08, 15.31], [2.8, 5.05, 16.91], [4.7, 2.63, 16.91], [2.83, 0.05, 16.91], [4.66, 7.6, 16.91], [4.79, 4.53, 16.91], [2.84, 2.01, 16.91], [4.55, 9.47, 16.91], [2.8, 7.13, 16.91], [0.0, 10.11, 18.51], [1.91, 7.68, 18.51], [0.04, 5.11, 18.51], [1.86, 2.54, 18.51], [2.0, 9.58, 18.51], [0.04, 7.07, 18.51], [1.76, 4.41, 18.51], [0.0, 2.08, 18.51], [2.79, 5.06, 20.13], [4.71, 2.61, 20.08], [2.87, 0.03, 20.1], [4.61, 7.63, 20.1], [4.78, 4.51, 20.08], [2.85, 2.0, 20.07], [4.54, 9.5, 20.15], [2.76, 7.13, 20.11], [5.47, 10.09, 21.86], [1.81, 7.68, 21.68], [0.02, 5.1, 21.65], [1.88, 2.54, 21.6], [1.88, 9.59, 21.67], [5.53, 7.07, 21.7], [1.77, 4.42, 21.78], [0.05, 2.04, 21.63], [2.84, 5.04, 23.44], [4.72, 2.49, 23.25], [2.96, 20.22, 23.29], [4.47, 7.62, 23.33], [4.77, 4.39, 23.2], [2.89, 1.95, 23.17], [4.31, 9.48, 23.47], [2.64, 7.1, 23.3], [5.19, 10.17, 25.19], [1.52, 7.73, 24.72], [0.21, 5.12, 24.48], [1.67, 2.56, 24.39], [1.49, 9.57, 24.74], [5.45, 6.87, 24.75], [1.72, 4.28, 25.0], [0.07, 1.85, 24.74], [2.72, 15.1, 7.1], [4.48, 12.82, 7.68], [3.01, 10.24, 7.55], [4.41, 17.77, 7.59], [4.64, 14.58, 7.38], [2.86, 12.04, 7.47], [4.55, 19.52, 7.18], [2.78, 17.04, 7.46], [0.03, 20.17, 8.78], [1.87, 17.71, 8.92], [5.57, 15.21, 8.87], [1.83, 12.66, 8.92], [2.01, 19.63, 8.91], [0.0, 17.17, 8.93], [1.73, 14.52, 8.8], [0.01, 12.14, 8.97], [2.77, 15.15, 10.45], [4.69, 12.73, 10.56], [2.84, 10.15, 10.52], [4.64, 17.71, 10.55], [4.78, 14.63, 10.52], [2.82, 12.12, 10.53], [4.58, 19.59, 10.45], [2.78, 17.23, 10.54], [0.0, 20.22, 12.11], [1.91, 17.79, 12.11], [0.04, 15.22, 12.11], [1.86, 12.66, 12.11], [2.0, 19.69, 12.11], [0.04, 17.18, 12.11], [1.76, 14.53, 12.11], [0.0, 12.19, 12.11], [2.8, 15.17, 13.71], [4.7, 12.74, 13.71], [2.83, 10.16, 13.71], [4.66, 17.71, 13.71], [4.79, 14.64, 13.71], [2.84, 12.12, 13.71], [4.55, 19.58, 13.71], [2.8, 17.25, 13.71], [0.0, 20.22, 15.31], [1.91, 17.79, 15.31], [0.04, 15.22, 15.31], [1.86, 12.66, 15.31], [2.0, 19.69, 15.31], [0.04, 17.18, 15.31], [1.76, 14.53, 15.31], [0.0, 12.19, 15.31], [2.8, 15.17, 16.91], [4.7, 12.74, 16.91], [2.83, 10.16, 16.91], [4.66, 17.71, 16.91], [4.79, 14.64, 16.91], [2.84, 12.12, 16.91], [4.55, 19.58, 16.91], [2.8, 17.25, 16.91], [0.0, 20.22, 18.51], [1.91, 17.79, 18.51], [0.04, 15.22, 18.51], [1.86, 12.66, 18.51], [2.0, 19.69, 18.51], [0.04, 17.18, 18.51], [1.76, 14.53, 18.51], [0.0, 12.19, 18.51], [2.79, 15.14, 20.14], [4.66, 12.71, 20.1], [2.79, 10.17, 20.13], [4.69, 17.72, 20.09], [4.78, 14.62, 20.08], [2.78, 12.14, 20.12], [4.61, 19.58, 20.14], [2.84, 17.22, 20.07], [0.1, 20.18, 21.76], [1.99, 17.75, 21.67], [0.03, 15.22, 21.64], [1.76, 12.66, 21.72], [2.09, 19.66, 21.7], [0.12, 17.17, 21.65], [1.75, 14.54, 21.79], [5.51, 12.17, 21.7], [2.8, 15.12, 23.45], [4.55, 12.68, 23.28], [2.58, 10.17, 23.36], [4.8, 17.74, 23.27], [4.74, 14.61, 23.22], [2.65, 12.15, 23.34], [4.71, 19.59, 23.43], [2.98, 17.19, 23.22], [0.24, 20.06, 25.17], [2.11, 17.82, 24.73], [0.24, 15.38, 24.45], [1.51, 12.72, 24.84], [2.15, 19.67, 24.85], [0.32, 17.18, 24.7], [1.67, 14.55, 25.11], [5.35, 12.18, 24.83], [1.2, 3.13, 43.3], [1.22, 7.24, 43.3], [1.18, 5.76, 43.3], [1.21, 6.5, 40.7], [1.22, 3.87, 40.72], [1.19, 9.13, 40.72], [4.01, 6.5, 38.04], [1.28, 7.23, 38.04], [1.14, 5.76, 38.04], [1.22, 6.5, 35.38], [1.28, 3.86, 35.38], [1.14, 9.13, 35.38], [4.01, 6.5, 32.72], [1.28, 7.23, 32.72], [1.14, 5.76, 32.72], [1.3, 6.49, 30.13], [1.12, 3.86, 30.0], [1.33, 9.11, 30.13], [4.31, 6.44, 27.37], [2.23, 7.33, 26.36], [1.54, 6.83, 27.56], [1.21, 9.87, 43.3], [1.22, 13.98, 43.3], [1.18, 12.5, 43.3], [1.21, 13.24, 40.7], [1.22, 10.61, 40.72], [1.19, 15.87, 40.72], [4.01, 13.24, 38.04], [1.28, 13.98, 38.04], [1.14, 12.5, 38.04], [1.22, 13.24, 35.38], [1.28, 10.61, 35.38], [1.14, 15.87, 35.38], [4.01, 13.24, 32.72], [1.28, 13.98, 32.72], [1.14, 12.5, 32.72], [1.33, 13.18, 30.09], [1.46, 10.58, 30.13], [1.16, 15.84, 30.06], [4.28, 13.21, 27.14], [1.63, 12.75, 27.6], [2.18, 12.05, 26.43], [4.0, 6.5, 43.3], [4.01, 10.61, 43.3], [3.98, 9.13, 43.3], [4.01, 9.87, 40.7], [4.02, 7.24, 40.72], [3.99, 12.5, 40.72], [1.22, 9.87, 38.04], [4.08, 10.61, 38.04], [3.94, 9.13, 38.04], [4.01, 9.87, 35.38], [4.08, 7.23, 35.38], [3.94, 12.5, 35.38], [1.22, 9.87, 32.72], [4.08, 10.61, 32.72], [3.94, 9.13, 32.72], [4.26, 9.9, 30.1], [4.14, 7.3, 30.02], [4.16, 12.53, 29.97], [1.87, 9.7, 27.51], [4.79, 10.58, 27.45], [4.64, 9.15, 27.08], [1.21, 16.61, 43.3], [1.22, 0.5, 43.3], [1.18, 19.24, 43.3], [1.21, 19.98, 40.7], [1.22, 17.35, 40.72], [1.19, 2.39, 40.72], [4.01, 19.98, 38.04], [1.28, 0.49, 38.04], [1.14, 19.24, 38.04], [1.22, 19.98, 35.38], [1.28, 17.35, 35.38], [1.14, 2.39, 35.38], [4.01, 19.98, 32.72], [1.28, 0.49, 32.72], [1.14, 19.24, 32.72], [0.96, 19.97, 30.11], [1.1, 17.33, 30.0], [1.04, 2.38, 30.06], [3.37, 20.13, 27.36], [0.56, 0.38, 27.43], [0.26, 19.17, 27.22], [4.0, 13.24, 43.3], [4.01, 17.35, 43.3], [3.98, 15.87, 43.3], [4.01, 16.61, 40.7], [4.02, 13.98, 40.72], [3.99, 19.24, 40.72], [1.22, 16.61, 38.04], [4.08, 17.35, 38.04], [3.94, 15.87, 38.04], [4.01, 16.61, 35.38], [4.08, 13.98, 35.38], [3.94, 19.24, 35.38], [1.22, 16.61, 32.72], [4.08, 17.35, 32.72], [3.94, 15.87, 32.72], [3.9, 16.62, 30.1], [4.14, 14.02, 29.93], [3.74, 19.2, 30.0], [0.94, 16.49, 27.4], [3.01, 17.58, 26.39], [3.58, 16.46, 27.23], [4.0, 19.98, 43.3], [4.01, 3.87, 43.3], [3.98, 2.39, 43.3], [4.01, 3.13, 40.7], [4.02, 0.5, 40.72], [3.99, 5.76, 40.72], [1.22, 3.13, 38.04], [4.08, 3.86, 38.04], [3.94, 2.39, 38.04], [4.01, 3.13, 35.38], [4.08, 0.49, 35.38], [3.94, 5.76, 35.38], [1.22, 3.13, 32.72], [4.08, 3.86, 32.72], [3.94, 2.39, 32.72], [3.86, 3.14, 30.08], [3.76, 0.46, 30.07], [4.06, 5.81, 30.09], [0.81, 3.0, 27.38], [3.93, 3.91, 27.55], [3.62, 2.49, 27.53]], "relaxed_positions_A": [[2.72, 4.99, 7.1], [4.48, 2.71, 7.68], [3.01, 0.13, 7.55], [4.41, 7.66, 7.59], [4.64, 4.47, 7.38], [2.86, 1.93, 7.47], [4.55, 9.41, 7.18], [2.78, 6.93, 7.46], [0.03, 10.06, 8.78], [1.87, 7.6, 8.92], [5.57, 5.1, 8.87], [1.83, 2.55, 8.92], [2.0, 9.51, 8.91], [0.0, 7.06, 8.93], [1.73, 4.41, 8.8], [0.01, 2.03, 8.97], [2.77, 5.04, 10.45], [4.69, 2.62, 10.56], [2.84, 0.04, 10.52], [4.64, 7.6, 10.55], [4.78, 4.52, 10.52], [2.82, 2.01, 10.53], [4.58, 9.48, 10.45], [2.78, 7.12, 10.54], [0.0, 10.11, 12.11], [1.91, 7.68, 12.11], [0.04, 5.11, 12.11], [1.86, 2.54, 12.11], [2.0, 9.58, 12.11], [0.04, 7.07, 12.11], [1.76, 4.41, 12.11], [0.0, 2.08, 12.11], [2.8, 5.05, 13.71], [4.7, 2.63, 13.71], [2.83, 0.05, 13.71], [4.66, 7.6, 13.71], [4.79, 4.53, 13.71], [2.84, 2.01, 13.71], [4.55, 9.47, 13.71], [2.8, 7.13, 13.71], [0.0, 10.11, 15.31], [1.91, 7.68, 15.31], [0.04, 5.11, 15.31], [1.86, 2.54, 15.31], [2.0, 9.58, 15.31], [0.04, 7.07, 15.31], [1.76, 4.41, 15.31], [0.0, 2.08, 15.31], [2.8, 5.05, 16.91], [4.7, 2.63, 16.91], [2.83, 0.05, 16.91], [4.66, 7.6, 16.91], [4.79, 4.53, 16.91], [2.84, 2.01, 16.91], [4.55, 9.47, 16.91], [2.8, 7.13, 16.91], [0.0, 10.11, 18.51], [1.91, 7.68, 18.51], [0.04, 5.11, 18.51], [1.86, 2.54, 18.51], [2.0, 9.58, 18.51], [0.04, 7.07, 18.51], [1.76, 4.41, 18.51], [0.0, 2.08, 18.51], [2.79, 5.05, 20.14], [4.72, 2.61, 20.09], [2.87, 0.03, 20.1], [4.62, 7.63, 20.1], [4.79, 4.51, 20.09], [2.86, 2.01, 20.07], [4.54, 9.51, 20.15], [2.76, 7.12, 20.11], [5.47, 10.08, 21.87], [1.81, 7.68, 21.69], [0.03, 5.1, 21.66], [1.89, 2.54, 21.61], [1.89, 9.59, 21.68], [5.53, 7.08, 21.72], [1.78, 4.43, 21.79], [0.06, 2.02, 21.64], [2.85, 5.04, 23.44], [4.74, 2.48, 23.26], [2.96, 20.22, 23.3], [4.46, 7.62, 23.34], [4.78, 4.38, 23.21], [2.9, 1.96, 23.18], [4.3, 9.48, 23.47], [2.63, 7.09, 23.31], [5.18, 10.15, 25.2], [1.51, 7.71, 24.73], [0.2, 5.13, 24.5], [1.7, 2.57, 24.42], [1.49, 9.55, 24.76], [5.43, 6.86, 24.76], [1.73, 4.29, 25.01], [0.1, 1.86, 24.76], [2.72, 15.1, 7.1], [4.48, 12.82, 7.68], [3.01, 10.24, 7.55], [4.41, 17.77, 7.59], [4.64, 14.58, 7.38], [2.86, 12.04, 7.47], [4.55, 19.52, 7.18], [2.78, 17.04, 7.46], [0.03, 20.17, 8.78], [1.87, 17.71, 8.92], [5.57, 15.21, 8.87], [1.83, 12.66, 8.92], [2.01, 19.63, 8.91], [0.0, 17.17, 8.93], [1.73, 14.52, 8.8], [0.01, 12.14, 8.97], [2.77, 15.15, 10.45], [4.69, 12.73, 10.56], [2.84, 10.15, 10.52], [4.64, 17.71, 10.55], [4.78, 14.63, 10.52], [2.82, 12.12, 10.53], [4.58, 19.59, 10.45], [2.78, 17.23, 10.54], [0.0, 20.22, 12.11], [1.91, 17.79, 12.11], [0.04, 15.22, 12.11], [1.86, 12.66, 12.11], [2.0, 19.69, 12.11], [0.04, 17.18, 12.11], [1.76, 14.53, 12.11], [0.0, 12.19, 12.11], [2.8, 15.17, 13.71], [4.7, 12.74, 13.71], [2.83, 10.16, 13.71], [4.66, 17.71, 13.71], [4.79, 14.64, 13.71], [2.84, 12.12, 13.71], [4.55, 19.58, 13.71], [2.8, 17.25, 13.71], [0.0, 20.22, 15.31], [1.91, 17.79, 15.31], [0.04, 15.22, 15.31], [1.86, 12.66, 15.31], [2.0, 19.69, 15.31], [0.04, 17.18, 15.31], [1.76, 14.53, 15.31], [0.0, 12.19, 15.31], [2.8, 15.17, 16.91], [4.7, 12.74, 16.91], [2.83, 10.16, 16.91], [4.66, 17.71, 16.91], [4.79, 14.64, 16.91], [2.84, 12.12, 16.91], [4.55, 19.58, 16.91], [2.8, 17.25, 16.91], [0.0, 20.22, 18.51], [1.91, 17.79, 18.51], [0.04, 15.22, 18.51], [1.86, 12.66, 18.51], [2.0, 19.69, 18.51], [0.04, 17.18, 18.51], [1.76, 14.53, 18.51], [0.0, 12.19, 18.51], [2.79, 15.13, 20.14], [4.67, 12.71, 20.1], [2.79, 10.17, 20.13], [4.69, 17.72, 20.1], [4.78, 14.62, 20.09], [2.79, 12.14, 20.13], [4.61, 19.59, 20.14], [2.84, 17.21, 20.07], [0.1, 20.17, 21.77], [1.99, 17.75, 21.68], [0.02, 15.23, 21.64], [1.76, 12.66, 21.72], [2.09, 19.65, 21.71], [0.11, 17.18, 21.66], [1.74, 14.55, 21.8], [5.5, 12.16, 21.7], [2.8, 15.11, 23.46], [4.55, 12.67, 23.29], [2.57, 10.17, 23.37], [4.8, 17.74, 23.29], [4.74, 14.6, 23.23], [2.66, 12.15, 23.35], [4.71, 19.59, 23.45], [2.98, 17.18, 23.23], [0.23, 20.07, 25.19], [2.1, 17.82, 24.73], [0.23, 15.36, 24.47], [1.51, 12.69, 24.84], [2.14, 19.66, 24.86], [0.32, 17.16, 24.71], [1.66, 14.53, 25.14], [5.35, 12.16, 24.84], [1.18, 3.11, 43.3], [1.19, 7.22, 43.3], [1.16, 5.74, 43.3], [1.19, 6.48, 40.7], [1.2, 3.86, 40.72], [1.16, 9.11, 40.72], [3.99, 6.49, 38.04], [1.25, 7.22, 38.04], [1.12, 5.75, 38.04], [1.19, 6.49, 35.38], [1.25, 3.85, 35.38], [1.12, 9.12, 35.38], [3.99, 6.49, 32.72], [1.25, 7.22, 32.72], [1.12, 5.75, 32.72], [1.29, 6.49, 30.11], [1.1, 3.85, 30.03], [1.3, 9.1, 30.14], [4.29, 6.45, 27.38], [2.22, 7.34, 26.38], [1.54, 6.82, 27.58], [1.18, 9.85, 43.3], [1.19, 13.96, 43.3], [1.16, 12.48, 43.3], [1.19, 13.22, 40.7], [1.2, 10.6, 40.72], [1.16, 15.85, 40.72], [3.99, 13.23, 38.04], [1.25, 13.96, 38.04], [1.12, 12.49, 38.04], [1.19, 13.23, 35.38], [1.25, 10.59, 35.38], [1.12, 15.86, 35.38], [3.99, 13.23, 32.72], [1.25, 13.96, 32.72], [1.12, 12.49, 32.72], [1.32, 13.16, 30.07], [1.45, 10.57, 30.17], [1.13, 15.83, 30.07], [4.3, 13.18, 27.15], [1.68, 12.68, 27.62], [2.21, 12.02, 26.41], [3.98, 6.48, 43.3], [3.99, 10.59, 43.3], [3.95, 9.11, 43.3], [3.98, 9.85, 40.7], [3.99, 7.23, 40.72], [3.96, 12.48, 40.72], [1.19, 9.86, 38.04], [4.05, 10.59, 38.04], [3.91, 9.12, 38.04], [3.99, 9.86, 35.38], [4.05, 7.22, 35.38], [3.91, 12.49, 35.38], [1.19, 9.86, 32.72], [4.05, 10.59, 32.72], [3.91, 9.12, 32.72], [4.26, 9.89, 30.08], [4.11, 7.28, 30.05], [4.16, 12.53, 30.02], [1.88, 9.71, 27.51], [4.75, 10.58, 27.49], [4.66, 9.15, 27.12], [1.18, 16.59, 43.3], [1.19, 0.48, 43.3], [1.16, 19.22, 43.3], [1.19, 19.96, 40.7], [1.2, 17.34, 40.72], [1.16, 2.37, 40.72], [3.99, 19.97, 38.04], [1.25, 0.48, 38.04], [1.12, 19.23, 38.04], [1.19, 19.97, 35.38], [1.25, 17.33, 35.38], [1.12, 2.38, 35.38], [3.99, 19.97, 32.72], [1.25, 0.48, 32.72], [1.12, 19.23, 32.72], [0.92, 19.96, 30.07], [1.09, 17.3, 30.03], [1.02, 2.38, 30.09], [3.35, 20.12, 27.35], [0.55, 0.4, 27.44], [0.28, 19.18, 27.29], [3.98, 13.22, 43.3], [3.99, 17.33, 43.3], [3.95, 15.85, 43.3], [3.98, 16.59, 40.7], [3.99, 13.97, 40.72], [3.96, 19.23, 40.72], [1.19, 16.6, 38.04], [4.05, 17.33, 38.04], [3.91, 15.86, 38.04], [3.99, 16.6, 35.38], [4.05, 13.96, 35.38], [3.91, 19.23, 35.38], [1.19, 16.6, 32.72], [4.05, 17.33, 32.72], [3.91, 15.86, 32.72], [3.86, 16.59, 30.07], [4.11, 14.0, 29.95], [3.71, 19.18, 30.01], [0.89, 16.53, 27.4], [3.01, 17.58, 26.42], [3.55, 16.49, 27.3], [3.98, 19.96, 43.3], [3.99, 3.85, 43.3], [3.95, 2.37, 43.3], [3.98, 3.11, 40.7], [3.99, 0.48, 40.72], [3.96, 5.74, 40.72], [1.19, 3.12, 38.04], [4.05, 3.85, 38.04], [3.91, 2.38, 38.04], [3.99, 3.12, 35.38], [4.05, 0.48, 35.38], [3.91, 5.75, 35.38], [1.19, 3.12, 32.72], [4.05, 3.85, 32.72], [3.91, 2.38, 32.72], [3.83, 3.13, 30.06], [3.76, 0.44, 30.09], [4.05, 5.8, 30.11], [0.8, 3.03, 27.38], [3.88, 3.91, 27.56], [3.55, 2.48, 27.52]], "largest_force_eV_per_A": 0.04}, "notes_on_the_results": {"warnings": ["The joined cell has rearranged, moving an atom of O in BaO₂ by 1.6 Å, and another search could end elsewhere."]}, "run_times": ["structure search with the learned potential PET-MAD and D3 (318 atoms): 1,145 s on 16 vCPUs (AMD EPYC).", "r²SCAN+rVV10 potentials and edges of a bulk crystal in our DFT code, 2 runs (3 to 8 atoms): 4 s each on 16 vCPUs (AMD EPYC, Intel Xeon).", "HSE06 band edges of a bulk crystal in our DFT code, 2 runs (3 to 8 atoms): 8 s each on 16 vCPUs (AMD EPYC).", "r²SCAN+rVV10 relaxation of a slab in our DFT code, 3 runs (126 to 318 atoms): 203 to 3,897 s each on 16 vCPUs (AMD EPYC, Intel Xeon).", "r²SCAN+rVV10 single point of a slab in our DFT code, 3 runs (126 to 318 atoms): 58 to 571 s each on 16 vCPUs (AMD EPYC)."]}